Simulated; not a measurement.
{"material": "P4/nmm ZrSiS(001) on I4/mmm Sr₃Ti₂O₇(001)", "family": "metals on semiconductors and insulators", "design": {"substrate": "Sr3Ti2O7", "film": "ZrSiS", "fit": 1}, "method": "One abrupt interface between two stoichiometric slabs in vacuum, at 0 K, with the film strained to the substrate. Indices are on the axes of each space group's standard setting. Each crystal was relaxed beforehand in r²SCAN+rVV10 in VASP. The learned potential PET-MAD ranked its faces and endings, and with D3 chose the arrangement, and but for magnetic metals and some other magnets set the film's thinning and inner displacements and each slab's far face, which DFT holds as they are. r²SCAN+rVV10 in our DFT code (PAW, 480 eV, dipole correction) relaxed up to 6 Å on each side of the interface, and the same atoms of each slab alone, for up to three pairs of endings. The values are those of the pair with the highest work of separation less the cost of its two cuts, which is the potential's less what the bare slabs gain in DFT. Band edges are those of the unstrained bulk crystals in HSE06, plus any spin–orbit shift from r²SCAN in VASP, lined up by the atoms' potentials in each slab's middle, and followed to the interface along any field there.", "check_against_measurements": {"summary": "The barriers were compared with published measurements on 249 pairs, whatever face was measured and with a pair's two barriers related by its measured gap, and were 0.45 eV off for electrons and 0.53 for holes (root mean square), with the largest misses on wide gaps. Their differences between two substrates under one metal beat predicting none, though for electrons only narrowly without the gaps of over 5 eV, but those between two metals on one substrate didn't: they were 0.44 eV off against 0.38, though 70% of those measured at 0.2 eV or more had the right sign. The works were compared with those of 62 pairs, mostly from liquid drops on ceramics or glass and then raised by 28% (the median by which the solid metals' calculated surface energies exceed their liquids' measured surface tensions), and were 0.76 J/m² too high on average, most of all on nitrides, SiC and diamond, and their differences were worse than predicting none (1.04 against 0.54 J/m²). The dipole is unchecked. Where two metals' barriers were calculated to differ by 0.65 eV or more, the measured difference was typically a third of that, so a ranking of metals is the calculation's, and may not hold in real contacts. The 25 electron barriers that were calculated at 0.6 eV or less, with 1.5 eV or more for holes, were 0.5 eV too low on average. About a fifth of the library was added after this comparison: most of its magnets, ordered alloys and semimetals, every crystal of over 24 atoms, and those with Pr, Nd or a noble gas. Eleven electron barriers with those metals, seven of them Cr's, were then 0.77 eV off, or 0.43 without Cr on BN, which was 2.2 eV too low. Three more were stopped unfinished.", "properties": {"electron barrier": {"bar": "missed, with an error in a change of substrate of 0.63 eV, against a bar of 0.40 and 1.31 for predicting no change", "least_change_taken_as_resolved": "0.65 eV"}, "hole barrier": {"bar": "missed, with an error in a change of substrate of 0.80 eV, against a bar of 0.40 and 1.71 for predicting no change", "least_change_taken_as_resolved": "0.8 eV"}}, "failed": {"a barrier's change between two metals on one substrate": "an error of 0.44 eV, against a bar of 0.40 and 0.38 for predicting no change", "work of separation": "an error in a change of 1.04 J/m², against a bar of 0.45 and 0.54 for predicting no change"}}, "known_limit": "Against measurements of liquid metals on crystals with a gap, this method's works of separation did worse than predicting no change. They are those of ideal, clean faces, and can be many times the measured ones, above all on diamond, SiC and nitrides. Our DFT code often warns that a k-mesh, which is shifted off Γ, lacks the crystal's symmetry. For 107 bulk crystals with that warning, the HSE06 gaps were within 0.1 eV of VASP's. Its effect on the slabs is untested.", "warnings": ["Nothing tests how far the two crystals would react in time, or whether this interface could be grown. Other faces, endings or oxygen contents can give very different values."], "caution": "Some of these results are doubtful; see the notes after them.", "substrate": {"formula": "Sr3Ti2O7", "space_group": "I4/mmm", "lattice_lengths_A": [3.896, 3.896, 20.329], "face": "(001)", "cells_in_the_ending": 1, "outer_planes_before_relaxing": "SrO, TiO₂ at 2.0 Å", "on_the_relaxed_bare_face": "each element's outermost atom lies at a depth of 0.0 Å for O, 0.2 Å for Sr and 1.9 Å for Ti", "hse06_gap_eV": 3.45, "r2scan_rvv10_gap_without_spin_orbit_coupling_eV": 2.35, "spin_orbit_coupling_included": true, "bare_ionisation_energy_eV": 4.75, "bare_electron_affinity_eV": 1.3}, "film": {"formula": "ZrSiS", "space_group": "P4/nmm", "lattice_lengths_A": [3.544, 3.544, 8.116], "face": "(001)", "cells_in_the_ending": 1, "outer_planes_before_relaxing": "S, Zr at 0.9 Å", "on_the_relaxed_bare_face": "each element's outermost atom lies at a depth of 0.0 Å for S, 1.0 Å for Zr and 3.2 Å for Si", "note": "The lattice lengths are the unstrained crystal's, and the bare levels the strained film's.", "bare_work_function_eV": 4.83}, "fit": "5 cells of ZrSiS(001) on 4 of Sr₃Ti₂O₇(001), with [2-10] along [010], in 60.7 Å² and 156 atoms; the film is strained by −1.7% and −1.7% in the plane and +1.7% along its normal", "values": {"electron_barrier_eV": 2.74, "hole_barrier_eV": 0.72, "work_of_separation_J_per_m2": 0.41, "shortest_distance_across_A": 3.12, "interface_dipole_eV": 0.79}, "standard_errors": {}, "definitions": {"electron_barrier_eV": "The substrate's conduction edge less the Fermi level.", "hole_barrier_eV": "The Fermi level less the substrate's valence edge.", "work_of_separation_J_per_m2": "The energy to part the interface into two relaxed slabs, with the film still strained.", "shortest_distance_across_A": "The shortest distance between an atom of the substrate and one of the film.", "interface_dipole_eV": "How far joining raises the film's levels against the substrate's, from where a common vacuum level puts them."}, "search": ["the learned potential PET-MAD, with D3's dispersion, relaxed 32 placings, and has a work of separation of 0.65 J/m² for this one", "Sr₃Ti₂O₇ ends, before relaxing and in one cell of its face, in SrO, TiO₂ at 2.0 Å", "ZrSiS ends, before relaxing and in one cell of its face, in S, Zr at 0.9 Å"], "other_endings": [], "bonding": "shortest distance across 3.12 Å (S–Sr, the film's atom first); contacts within 1.17 times their covalent radii and 0.7 Å of both atoms' shortest: S–Sr 3.3 per nm² at 3.12–3.50 Å, Zr–Sr 1.6 per nm² at 4.13 Å", "structure": {"cell_A": [[7.792, 0.0, 0.0], [0.0, 7.792, 0.0], [0.0, 0.0, 50.4]], "symbols": "O Sr Ti O O Sr O O O Ti Sr O O Sr Ti O O Sr O O O Ti Sr O O Sr Ti O O Sr O O O Ti Sr O O Sr Ti O O Sr O O O Ti Sr O O Sr Ti O O Sr O O O Ti Sr O O Sr Ti O O Sr O O O Ti Sr O O Sr Ti O O Sr O O O Ti Sr O O Sr Ti O O Sr O O O Ti Sr O S Zr Si Si Zr S S Zr Si Si Zr S S Zr Si Si Zr S S Zr Si Si Zr S S Zr Si Si Zr S S Zr Si Si Zr S S Zr Si Si Zr S S Zr Si Si Zr S S Zr Si Si Zr S S Zr Si Si Zr S", "substrate_atoms": 96, "positions_from_the_learned_potential_A": [[3.89, 3.89, 7.48], [1.96, 1.95, 7.68], [0.01, 0.0, 9.39], [3.89, 1.95, 9.43], [1.95, 3.89, 9.43], [1.95, 1.95, 11.41], [7.79, 7.79, 11.4], [0.0, 1.95, 13.34], [1.95, 0.0, 13.34], [0.0, 0.0, 13.37], [1.95, 1.95, 15.13], [0.0, 0.0, 15.32], [1.95, 1.95, 17.61], [0.0, 0.0, 17.8], [1.95, 1.95, 19.57], [1.95, 3.9, 19.6], [3.9, 1.95, 19.6], [7.79, 0.0, 21.55], [1.95, 1.93, 21.51], [1.79, 7.78, 23.51], [0.02, 2.1, 23.52], [1.95, 1.95, 23.56], [0.0, 7.79, 25.33], [2.03, 1.93, 25.42], [3.89, 7.79, 7.48], [1.96, 5.85, 7.68], [0.01, 3.9, 9.39], [3.89, 5.84, 9.43], [1.95, 7.79, 9.43], [1.95, 5.85, 11.41], [7.79, 3.89, 11.4], [0.0, 5.84, 13.34], [1.95, 3.9, 13.34], [0.0, 3.9, 13.37], [1.95, 5.84, 15.13], [0.0, 3.9, 15.32], [1.95, 5.84, 17.61], [0.0, 3.9, 17.8], [1.95, 5.84, 19.57], [1.95, 7.79, 19.6], [3.9, 5.84, 19.6], [7.79, 3.89, 21.55], [1.93, 5.84, 21.51], [2.1, 3.88, 23.47], [7.78, 5.69, 23.51], [1.95, 5.84, 23.56], [0.0, 3.9, 25.35], [1.92, 5.78, 25.42], [7.79, 3.89, 7.48], [5.85, 1.95, 7.68], [3.9, 0.0, 9.39], [7.79, 1.95, 9.43], [5.84, 3.89, 9.43], [5.85, 1.95, 11.41], [3.89, 7.79, 11.4], [3.9, 1.95, 13.34], [5.84, 0.0, 13.34], [3.9, 0.0, 13.37], [5.84, 1.95, 15.13], [3.9, 0.0, 15.32], [5.84, 1.95, 17.61], [3.9, 0.0, 17.8], [5.84, 1.95, 19.57], [5.84, 3.9, 19.6], [7.79, 1.95, 19.6], [3.9, 0.0, 21.55], [5.87, 1.95, 21.51], [6.01, 0.01, 23.51], [3.91, 1.79, 23.47], [5.85, 1.96, 23.56], [3.9, 0.0, 25.34], [5.86, 2.02, 25.42], [7.79, 7.79, 7.48], [5.85, 5.85, 7.68], [3.9, 3.9, 9.39], [7.79, 5.84, 9.43], [5.84, 7.79, 9.43], [5.85, 5.85, 11.41], [3.89, 3.89, 11.4], [3.9, 5.84, 13.34], [5.84, 3.9, 13.34], [3.9, 3.9, 13.37], [5.84, 5.84, 15.13], [3.9, 3.9, 15.32], [5.84, 5.84, 17.61], [3.9, 3.9, 17.8], [5.84, 5.84, 19.57], [5.84, 7.79, 19.6], [7.79, 5.84, 19.6], [3.9, 3.9, 21.54], [5.84, 5.86, 21.51], [5.7, 3.91, 23.47], [3.88, 6.0, 23.48], [5.84, 5.85, 23.56], [3.89, 3.9, 25.3], [5.78, 5.86, 25.42], [4.67, 6.2, 42.92], [7.01, 5.42, 41.93], [6.23, 6.98, 39.76], [5.45, 4.64, 39.76], [4.67, 6.2, 37.59], [7.01, 5.42, 36.67], [4.67, 6.2, 34.64], [7.01, 5.42, 33.73], [6.23, 6.98, 31.55], [5.45, 4.64, 31.55], [4.68, 6.21, 29.38], [7.04, 5.42, 28.37], [6.23, 3.09, 42.92], [0.77, 2.31, 41.93], [7.79, 3.86, 39.76], [7.01, 1.52, 39.76], [6.23, 3.08, 37.59], [0.78, 2.3, 36.67], [6.23, 3.09, 34.64], [0.78, 2.31, 33.73], [7.79, 3.87, 31.55], [7.0, 1.53, 31.55], [6.23, 3.08, 29.38], [0.75, 2.31, 28.37], [1.55, 4.64, 42.92], [3.89, 3.87, 41.93], [3.11, 5.42, 39.76], [2.33, 3.08, 39.76], [1.55, 4.64, 37.59], [3.89, 3.86, 36.67], [1.55, 4.65, 34.64], [3.89, 3.87, 33.73], [3.11, 5.43, 31.55], [2.33, 3.09, 31.55], [1.55, 4.66, 29.39], [3.89, 3.87, 28.39], [3.11, 1.53, 42.92], [5.45, 0.75, 41.93], [4.67, 2.3, 39.76], [3.89, 7.76, 39.76], [3.11, 1.52, 37.59], [5.45, 0.75, 36.67], [3.11, 1.53, 34.64], [5.45, 0.75, 33.73], [4.67, 2.31, 31.55], [3.89, 7.76, 31.55], [3.1, 1.53, 29.38], [5.44, 0.73, 28.37], [7.78, 7.76, 42.92], [2.33, 6.98, 41.93], [1.55, 0.75, 39.76], [0.77, 6.2, 39.76], [7.79, 7.76, 37.59], [2.33, 6.98, 36.67], [7.79, 7.76, 34.64], [2.33, 6.98, 33.73], [1.55, 0.75, 31.55], [0.78, 6.2, 31.55], [7.79, 7.77, 29.41], [2.34, 7.01, 28.37]], "relaxed_positions_A": [[3.89, 3.89, 7.48], [1.96, 1.95, 7.68], [0.01, 0.0, 9.39], [3.89, 1.95, 9.43], [1.95, 3.89, 9.43], [1.95, 1.95, 11.41], [7.79, 7.79, 11.4], [0.0, 1.95, 13.34], [1.95, 0.0, 13.34], [0.0, 0.0, 13.37], [1.95, 1.95, 15.13], [0.0, 0.0, 15.32], [1.95, 1.95, 17.61], [0.0, 0.0, 17.8], [1.95, 1.95, 19.57], [1.95, 3.9, 19.6], [3.9, 1.95, 19.6], [7.79, -0.0, 21.53], [1.95, 1.93, 21.54], [1.84, 7.78, 23.52], [0.01, 2.05, 23.52], [1.95, 1.95, 23.54], [-0.0, 7.79, 25.28], [2.01, 1.93, 25.45], [3.89, 7.79, 7.48], [1.96, 5.85, 7.68], [0.01, 3.9, 9.39], [3.89, 5.84, 9.43], [1.95, 7.79, 9.43], [1.95, 5.85, 11.41], [7.79, 3.89, 11.4], [0.0, 5.84, 13.34], [1.95, 3.9, 13.34], [0.0, 3.9, 13.37], [1.95, 5.84, 15.13], [0.0, 3.9, 15.32], [1.95, 5.84, 17.61], [0.0, 3.9, 17.8], [1.95, 5.84, 19.57], [1.95, 7.79, 19.6], [3.9, 5.84, 19.6], [7.79, 3.9, 21.54], [1.93, 5.84, 21.54], [2.05, 3.88, 23.48], [7.78, 5.75, 23.52], [1.95, 5.84, 23.54], [-0.0, 3.9, 25.3], [1.92, 5.78, 25.45], [7.79, 3.89, 7.48], [5.85, 1.95, 7.68], [3.9, 0.0, 9.39], [7.79, 1.95, 9.43], [5.84, 3.89, 9.43], [5.85, 1.95, 11.41], [3.89, 7.79, 11.4], [3.9, 1.95, 13.34], [5.84, 0.0, 13.34], [3.9, 0.0, 13.37], [5.84, 1.95, 15.13], [3.9, 0.0, 15.32], [5.84, 1.95, 17.61], [3.9, 0.0, 17.8], [5.84, 1.95, 19.57], [5.84, 3.9, 19.6], [7.79, 1.95, 19.6], [3.9, 0.0, 21.53], [5.86, 1.95, 21.54], [5.95, 0.01, 23.52], [3.91, 1.84, 23.49], [5.85, 1.95, 23.54], [3.9, 0.0, 25.3], [5.87, 2.01, 25.45], [7.79, 7.79, 7.48], [5.85, 5.85, 7.68], [3.9, 3.9, 9.39], [7.79, 5.84, 9.43], [5.84, 7.79, 9.43], [5.85, 5.85, 11.41], [3.89, 3.89, 11.4], [3.9, 5.84, 13.34], [5.84, 3.9, 13.34], [3.9, 3.9, 13.37], [5.84, 5.84, 15.13], [3.9, 3.9, 15.32], [5.84, 5.84, 17.61], [3.9, 3.9, 17.8], [5.84, 5.84, 19.57], [5.84, 7.79, 19.6], [7.79, 5.84, 19.6], [3.9, 3.9, 21.53], [5.84, 5.86, 21.54], [5.75, 3.91, 23.48], [3.88, 5.95, 23.49], [5.84, 5.84, 23.54], [3.9, 3.9, 25.26], [5.78, 5.86, 25.45], [4.67, 6.2, 42.95], [7.01, 5.43, 41.96], [6.23, 6.98, 39.79], [5.45, 4.64, 39.79], [4.67, 6.2, 37.62], [7.01, 5.42, 36.7], [4.67, 6.21, 34.67], [7.01, 5.43, 33.76], [6.23, 6.98, 31.57], [5.45, 4.64, 31.56], [4.68, 6.21, 29.39], [7.04, 5.42, 28.37], [6.22, 3.09, 42.95], [0.77, 2.31, 41.96], [7.78, 3.87, 39.79], [7.01, 1.53, 39.79], [6.23, 3.09, 37.62], [0.77, 2.31, 36.7], [6.23, 3.09, 34.67], [0.77, 2.31, 33.76], [7.79, 3.87, 31.56], [7.0, 1.53, 31.57], [6.23, 3.08, 29.39], [0.75, 2.31, 28.37], [1.55, 4.65, 42.95], [3.89, 3.87, 41.96], [3.11, 5.42, 39.79], [2.33, 3.09, 39.79], [1.55, 4.64, 37.62], [3.89, 3.87, 36.7], [1.55, 4.65, 34.67], [3.89, 3.87, 33.76], [3.12, 5.43, 31.56], [2.33, 3.09, 31.56], [1.55, 4.65, 29.39], [3.89, 3.87, 28.38], [3.11, 1.53, 42.95], [5.45, 0.75, 41.96], [4.67, 2.31, 39.79], [3.89, 7.76, 39.79], [3.11, 1.53, 37.62], [5.45, 0.75, 36.7], [3.11, 1.53, 34.67], [5.45, 0.75, 33.76], [4.67, 2.31, 31.56], [3.89, 7.76, 31.56], [3.11, 1.53, 29.39], [5.45, 0.72, 28.36], [7.78, 7.76, 42.95], [2.33, 6.98, 41.96], [1.55, 0.75, 39.79], [0.77, 6.2, 39.79], [7.79, 7.76, 37.62], [2.33, 6.98, 36.7], [7.79, 7.76, 34.67], [2.33, 6.98, 33.76], [1.55, 0.76, 31.57], [0.78, 6.2, 31.57], [7.79, 7.76, 29.41], [2.34, 7.01, 28.37]], "largest_force_eV_per_A": 0.058}, "notes_on_the_results": {"warnings": ["ZrSiS has few states at its Fermi level, which its faces, strain or doping can therefore move, and it's calculated without spin–orbit coupling."]}, "run_times": ["structure search with the learned potential PET-MAD and D3 (156 atoms): 166 s on 16 vCPUs (AMD EPYC).", "r²SCAN+rVV10 potentials and edges of a bulk crystal in our DFT code (12 atoms): 9 s on 16 vCPUs (AMD EPYC).", "HSE06 band edges of a bulk crystal in our DFT code (12 atoms): 14 s on 16 vCPUs (AMD EPYC).", "r²SCAN+rVV10 relaxation of a slab in our DFT code, 3 runs (60 to 156 atoms): 46 to 471 s each on 16 vCPUs (Intel Xeon).", "r²SCAN+rVV10 single point of a slab in our DFT code (156 atoms): 839 s on 60 vCPUs (AMD EPYC).", "r²SCAN+rVV10 single point of a slab in our DFT code, 2 runs (60 to 96 atoms): 180 to 370 s each on 16 vCPUs (Intel Xeon)."]}